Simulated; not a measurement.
{"subject": "Diffusion of Ag along the Σ11 (113)[1-10] symmetric tilt boundary of Rh (fcc)", "series": ["Solutes and the host's own atoms diffusing along the Σ11 (113)[1-10] symmetric tilt boundary of Rh (fcc), in which the moving element changes", "Diffusion of Ag along grain boundaries of Rh (fcc), in which the boundary changes", "Diffusion of Ag along the Σ11 (113)[1-10] symmetric tilt boundary of metals, in which the host changes"], "method": "Plane-wave PAW r²SCAN, at a cutoff of 450 eV, with no spin–orbit coupling, zero-point energy, tunnelling or entropy. The periodic cell has 168 sites and one defect, 8.9 Å from its images. Its size is fixed, as are the atoms at its second boundary, 13.9 Å away. The perfect crystal's cell has 108 sites, and meshes that are about as dense. A learned potential proposed the defect's forms and the hops between them, some of several atoms at once, within about 4.5 Å of the boundary. An optimiser of ours then relaxed on r²SCAN's forces the forms that might be lowest, and the forms and saddles of the lowest routes, aiming at 0.03 eV/Å, on 5 k-points and with a Gaussian smearing of 0.25 eV. Those runs had no spin. It passed by those of the host's hops that the potential, corrected by the case's DFT results, put about 0.3 eV or more under their route's top. Hops in which atoms pass from site to site in a ring round the cell were left out. Each relaxed hop was traced from end to end, in steps that move no atom by more than about 1 Å, so a short one may have no points but its ends and its top. No frequencies were calculated. Each energy is a single point on 24 k-points, with a search for lower electronic states, extrapolated from a smearing of 0.15 eV. There the program solves a few k-points and interpolates to the rest, and the search's trials take a coarser mesh. The other methods are such single points on r²SCAN's deciding structures, on 24 k-points, scaled to their own volume of Rh: PBEsol (360 eV, lengths × 0.9943) and RPBE (360 eV, lengths × 1.0142). Lengths, charges and moments are r²SCAN's. A route is a chain of hops that carries Ag on without end, at least partly along the named direction, and its migration barrier is its highest point over that defect's lowest form. A guest and its vacancy or extra atom travel together, within about half the cell's width, so routes on which they part are left out. Each activation energy counts from the lowest state in its own cell, so where the boundary binds the mover it can have a higher one than the crystal and still carry more. An activation energy adds the cost of forming that defect from the lowest state of Ag in the same cell, with the host's atoms taken from or given to the perfect crystal.", "known_errors": "In random cases without a gap, a second search, twice as hard and on another potential, changed the easiest direction's value by 0.03 eV on average (2% of the mean value), and by over 0.1 eV in 4 of 32, and the other direction's by 0.02 eV on average (1% of the mean value), and by over 0.1 eV in 3 of 32. In tests, mostly of metals' grain boundaries, a new search in a cell of about twice the area changed the easiest direction's value by 0.15 eV on average (8% of the mean value), and by over 0.1 eV in 7 of 12, and the other direction's by 0.13 eV on average (6% of the mean value), and by over 0.1 eV in 3 of 11. One ordered boundary or interface at 0 K isn't a real one, which is more disordered and has many routes.", "lab_check": "This sort missed its lab check, of activation energies in metals. Differences between guests in one metal were off by 0.41 eV, or 148% of their measured size. Differences between metals' self-diffusion were off by 0.50 eV, or 54% of their measured size. Most guests' measurements are of the triple product, which includes segregation, and were compared with the route's top over the guest in the perfect crystal. The median of three of our higher-energy boundaries stood for a polycrystal. Each was taken in its easiest direction, though a real polycrystal needs the harder ones too.", "clean_boundary": {"method": "r²SCAN", "crystal": "fcc", "sigma": 11, "disorientation_deg": 50.48, "energy_J_m2": 0.515, "excess_volume_A": 0.12, "work_of_separation_J_m2": 4.86, "roomiest_hole_radius_A": 2.05, "roomiest_hole_radius_in_the_bulk_A": 1.9, "repeat_in_coincidence_cells": 1, "found_by": "A search of 3,020 trials on interatomic potentials, ranked by the learned PET-MAD, varied the grains' slide, the boundary's number of atoms and its repeat, at the crystal's composition. r²SCAN relaxed the lowest candidates, and this is the lowest of those that ended soundly, or the simplest that ties with it."}, "in_the_perfect_crystal": [{"defect": "Ag on a site", "searched": {"PET-MAD": {"starts": 5, "forms": 1}, "r²SCAN": {"forms": 1}}, "forms": [{"form": "A", "Ag": {"neighbours_A": {"Rh": [2.73, 2.73, 2.73, 2.73, 2.73, 2.73, 2.73, 2.73, 2.73, 2.73, 2.73, 2.73]}, "next_atom_beyond_those_A": 3.79, "Voronoi_volume_A3": 14.4, "from_the_nearest_Rh_site_A": 0.0, "Bader_charge_e": 0.06}, "over_the_lowest_form_eV": {"r²SCAN": 0.0}}], "lowest_form_over_the_lowest_state_of_Ag_here_eV": {"r²SCAN": 0.0, "PBEsol": 0.0, "RPBE": 0.0}}, {"defect": "Ag in place of Rh, with one Rh vacancy", "searched": {"PET-MAD": {"starts": 20, "forms": 5, "paths": 14}, "r²SCAN": {"forms": 4, "paths": 2, "further_tops_looked_at": 2}}, "forms": [{"form": "A", "Ag": {"neighbours_A": {"Rh": [2.68, 2.68, 2.68, 2.68, 2.72, 2.72, 2.77, 2.77, 2.77, 2.77, 2.83]}, "next_atom_beyond_those_A": 3.67, "Voronoi_volume_A3": 15.7, "from_the_nearest_Rh_site_A": 0.12, "Bader_charge_e": 0.06}, "emptiest_Rh_site_before_it_was_emptied": {"neighbours_A": {"Rh": [2.69, 2.69, 2.69, 2.69, 2.69, 2.69, 2.69, 2.69, 2.69, 2.69, 2.69, 2.69]}, "next_atom_beyond_those_A": 3.8, "Voronoi_volume_A3": 13.7}, "nearest_atom_to_that_site_now_A": 2.57, "Ag_to_that_A": 2.57, "over_the_lowest_form_eV": {"r²SCAN": 0.0}}, {"form": "B", "Ag": {"neighbours_A": {"Rh": [2.72, 2.72, 2.72, 2.73, 2.73, 2.73, 2.73, 2.73, 2.74, 2.74, 2.74, 2.74]}, "next_atom_beyond_those_A": 3.78, "Voronoi_volume_A3": 14.4, "from_the_nearest_Rh_site_A": 0.01, "Bader_charge_e": 0.06}, "emptiest_Rh_site_before_it_was_emptied": {"neighbours_A": {"Rh": [2.69, 2.69, 2.69, 2.69, 2.69, 2.69, 2.69, 2.69, 2.69, 2.69, 2.69, 2.69]}, "next_atom_beyond_those_A": 3.8, "Voronoi_volume_A3": 13.7}, "nearest_atom_to_that_site_now_A": 2.61, "Ag_to_that_A": 4.64, "over_the_lowest_form_eV": {"r²SCAN": 0.13}}], "lowest_form_over_the_lowest_state_of_Ag_here_eV": {"r²SCAN": 1.62, "PBEsol": 1.84, "RPBE": 1.5}, "main_hops": [{"hop": 1, "between_forms": ["A", "A"], "atoms_that_move_A": [["Ag", 2.45]], "Ag_at_the_top": {"neighbours_A": {"Rh": [2.51, 2.51, 2.51, 2.51, 2.96, 2.96, 2.96, 2.96]}, "next_atom_beyond_those_A": 3.52, "Voronoi_volume_A3": 17.8, "Bader_charge_e": 0.12}, "top_over_its_two_ends_eV": {"r²SCAN": [1.04, 1.04]}, "top_over_the_lowest_form_eV": {"r²SCAN": 1.04}}, {"hop": 2, "between_forms": ["A", "B"], "atoms_that_move_A": [["Rh", 2.57]], "Rh_at_the_top": {"neighbours_A": {"Rh": [2.45, 2.46, 2.46, 2.47, 2.88, 2.92, 2.92, 2.92]}, "next_atom_beyond_those_A": 3.43, "Voronoi_volume_A3": 17.2, "Bader_charge_e": 0.07}, "top_over_its_two_ends_eV": {"r²SCAN": [1.83, 1.7]}, "top_over_the_lowest_form_eV": {"r²SCAN": 1.83}}], "lowest_route_in_any_direction": {"hops_in_a_repeat": 7, "repeat_A": 2.69, "highest_hop": 2, "migration_barrier_eV": {"r²SCAN": 1.83, "PBEsol": 1.98, "RPBE": 1.7}}}, {"defect": "Ag as an interstitial, or on a site beside an interstitial Rh atom", "not_calculated": "The learned potential put this defect's forms, and any routes that it found, over 1 eV above another's."}], "at_the_boundary": [{"defect": "Ag on a site", "searched": {"PET-MAD": {"starts": 20, "forms": 4}, "r²SCAN": {"forms": 2}}, "forms": [{"form": "A", "Ag": {"height_A": 0.0, "neighbours_A": {"Rh": [2.74, 2.75, 2.75, 2.75, 2.76, 2.76, 2.76, 2.76, 2.8, 2.8, 2.8, 2.8]}, "next_atom_beyond_those_A": 3.8, "Voronoi_volume_A3": 15.2, "from_the_nearest_Rh_site_A": 0.03, "Bader_charge_e": 0.06}, "over_the_lowest_form_eV": {"r²SCAN": 0.0}}], "lowest_form_over_the_lowest_state_of_Ag_here_eV": {"r²SCAN": 0.0, "PBEsol": 0.0, "RPBE": 0.0}}, {"defect": "Ag in place of Rh, with one Rh vacancy", "searched": {"PET-MAD": {"starts": 103, "forms": 73, "paths": 223}, "r²SCAN": {"forms": 11, "paths": 11, "further_tops_looked_at": 7}}, "forms": [{"form": "A", "Ag": {"height_A": 0.83, "neighbours_A": {"Rh": [2.65, 2.7, 2.7, 2.75, 2.75, 2.81, 2.81, 2.88, 3.0, 3.0]}, "next_atom_beyond_those_A": 3.38, "Voronoi_volume_A3": 17.8, "from_the_nearest_Rh_site_A": 0.44, "Bader_charge_e": 0.12}, "emptiest_Rh_site_before_it_was_emptied": {"height_A": 1.27, "neighbours_A": {"Rh": [2.53, 2.65, 2.65, 2.65, 2.65, 2.66, 2.69, 2.69, 2.74, 2.74, 2.74]}, "next_atom_beyond_those_A": 3.69, "Voronoi_volume_A3": 14.1}, "nearest_atom_to_that_site_now_A": 2.1, "Ag_to_that_A": 2.1, "over_the_lowest_form_eV": {"r²SCAN": 0.0}}, {"form": "B", "Ag": {"height_A": 0.05, "neighbours_A": {"Rh": [2.71, 2.72, 2.74, 2.74, 2.76, 2.76, 2.76, 2.78, 2.78, 2.79, 2.81]}, "next_atom_beyond_those_A": 3.76, "Voronoi_volume_A3": 16.0, "from_the_nearest_Rh_site_A": 0.07, "Bader_charge_e": 0.05}, "emptiest_Rh_site_before_it_was_emptied": {"height_A": 1.27, "neighbours_A": {"Rh": [2.53, 2.65, 2.65, 2.65, 2.65, 2.66, 2.69, 2.69, 2.74, 2.74, 2.74]}, "next_atom_beyond_those_A": 3.69, "Voronoi_volume_A3": 14.1}, "nearest_atom_to_that_site_now_A": 2.45, "Ag_to_that_A": 2.68, "over_the_lowest_form_eV": {"r²SCAN": 0.27}}, {"form": "C", "Ag": {"height_A": 1.23, "neighbours_A": {"Rh": [2.56, 2.65, 2.65, 2.71, 2.73, 2.76, 2.77, 2.78, 2.85, 2.88]}, "next_atom_beyond_those_A": 3.44, "Voronoi_volume_A3": 16.4, "from_the_nearest_Rh_site_A": 0.18, "Bader_charge_e": 0.07}, "emptiest_Rh_site_before_it_was_emptied": {"height_A": 1.27, "neighbours_A": {"Rh": [2.53, 2.65, 2.65, 2.65, 2.65, 2.66, 2.69, 2.69, 2.74, 2.74, 2.74]}, "next_atom_beyond_those_A": 3.69, "Voronoi_volume_A3": 14.1}, "nearest_atom_to_that_site_now_A": 2.4, "Ag_to_that_A": 2.51, "over_the_lowest_form_eV": {"r²SCAN": 0.35}}, {"form": "D", "Ag": {"height_A": 1.23, "neighbours_A": {"Rh": [2.57, 2.7, 2.7, 2.7, 2.72, 2.72, 2.73, 2.74, 2.77, 2.77, 2.77]}, "next_atom_beyond_those_A": 3.66, "Voronoi_volume_A3": 14.8, "from_the_nearest_Rh_site_A": 0.04, "Bader_charge_e": 0.05}, "emptiest_Rh_site_before_it_was_emptied": {"height_A": 1.27, "neighbours_A": {"Rh": [2.53, 2.65, 2.65, 2.65, 2.65, 2.66, 2.69, 2.69, 2.74, 2.74, 2.74]}, "next_atom_beyond_those_A": 3.69, "Voronoi_volume_A3": 14.1}, "nearest_atom_to_that_site_now_A": 2.39, "Ag_to_that_A": 3.67, "over_the_lowest_form_eV": {"r²SCAN": 0.56}}, {"form": "E", "Ag": {"height_A": 1.19, "neighbours_A": {"Rh": [2.55, 2.69, 2.69, 2.7, 2.74, 2.74, 2.75, 2.77, 2.79, 2.8]}, "next_atom_beyond_those_A": 3.55, "Voronoi_volume_A3": 16.2, "from_the_nearest_Rh_site_A": 0.12, "Bader_charge_e": 0.06}, "emptiest_Rh_site_before_it_was_emptied": {"height_A": 0.0, "neighbours_A": {"Rh": [2.69, 2.69, 2.72, 2.72, 2.72, 2.72, 2.74, 2.74, 2.74, 2.74, 2.74, 2.74]}, "next_atom_beyond_those_A": 3.84, "Voronoi_volume_A3": 14.5}, "nearest_atom_to_that_site_now_A": 2.63, "Ag_to_that_A": 2.63, "over_the_lowest_form_eV": {"r²SCAN": 0.65}}, {"form": "F", "Ag": {"height_A": 1.23, "neighbours_A": {"Rh": [2.57, 2.7, 2.71, 2.71, 2.72, 2.72, 2.74, 2.74, 2.77, 2.77, 2.78]}, "next_atom_beyond_those_A": 3.67, "Voronoi_volume_A3": 14.9, "from_the_nearest_Rh_site_A": 0.04, "Bader_charge_e": 0.06}, "emptiest_Rh_site_before_it_was_emptied": {"height_A": 0.0, "neighbours_A": {"Rh": [2.69, 2.69, 2.72, 2.72, 2.72, 2.72, 2.74, 2.74, 2.74, 2.74, 2.74, 2.74]}, "next_atom_beyond_those_A": 3.84, "Voronoi_volume_A3": 14.5}, "nearest_atom_to_that_site_now_A": 2.65, "Ag_to_that_A": 4.69, "over_the_lowest_form_eV": {"r²SCAN": 0.74}}], "lowest_form_over_the_lowest_state_of_Ag_here_eV": {"r²SCAN": 1.22, "PBEsol": 1.43, "RPBE": 1.11}, "main_hops": [{"hop": 1, "between_forms": ["C", "C"], "atoms_that_move_A": [["Ag", 2.33]], "Ag_at_the_top": {"height_A": 1.06, "neighbours_A": {"Rh": [2.53, 2.56, 2.59, 2.67, 2.68, 2.9, 2.91, 3.01, 3.02]}, "next_atom_beyond_those_A": 3.54, "Voronoi_volume_A3": 17.7, "Bader_charge_e": 0.1}, "top_over_its_two_ends_eV": {"r²SCAN": [0.27, 0.27]}, "top_over_the_lowest_form_eV": {"r²SCAN": 0.62}}, {"hop": 2, "between_forms": ["A", "D"], "atoms_that_move_A": [["Rh", 2.6]], "Rh_at_the_top": {"height_A": 1.09, "neighbours_A": {"Rh": [2.46, 2.52, 2.55, 2.7, 2.78, 2.87, 2.98], "Ag": [2.56]}, "next_atom_beyond_those_A": 3.16, "Voronoi_volume_A3": 16.8, "Bader_charge_e": 0.04}, "top_over_its_two_ends_eV": {"r²SCAN": [1.28, 0.72]}, "top_over_the_lowest_form_eV": {"r²SCAN": 1.28}}, {"hop": 3, "between_forms": ["B", "E"], "atoms_that_move_A": [["Ag", 2.57]], "Ag_at_the_top": {"height_A": 0.73, "neighbours_A": {"Rh": [2.49, 2.49, 2.52, 2.61, 2.85, 2.89, 2.93]}, "next_atom_beyond_those_A": 3.36, "Voronoi_volume_A3": 18.3, "Bader_charge_e": 0.11}, "top_over_its_two_ends_eV": {"r²SCAN": [1.29, 0.91]}, "top_over_the_lowest_form_eV": {"r²SCAN": 1.56}}, {"hop": 4, "between_forms": ["one that isn't listed", "C"], "atoms_that_move_A": [["Rh", 2.68]], "Rh_at_the_top": {"height_A": 0.69, "neighbours_A": {"Rh": [2.34, 2.46, 2.5]}, "next_atom_beyond_those_A": 2.76, "Voronoi_volume_A3": 18.1, "Bader_charge_e": 0.09}, "top_over_the_lowest_form_eV": {"r²SCAN": 1.96}}, {"hop": 5, "between_forms": ["one that isn't listed", "B"], "atoms_that_move_A": [["Rh", 2.77]], "Rh_at_the_top": {"height_A": 0.76, "neighbours_A": {"Rh": [2.38, 2.43, 2.48, 2.77, 2.81, 2.82], "Ag": [2.64]}, "next_atom_beyond_those_A": 3.33, "Voronoi_volume_A3": 17.6, "Bader_charge_e": 0.05}, "top_over_the_lowest_form_eV": {"r²SCAN": 1.96}}, {"hop": 6, "between_forms": ["F", "C"], "atoms_that_move_A": [["Rh", 2.66]], "Rh_at_the_top": {"height_A": 0.74, "neighbours_A": {"Rh": [2.41, 2.41, 2.45, 2.62, 2.79, 2.82, 2.84]}, "next_atom_beyond_those_A": 3.37, "Voronoi_volume_A3": 17.5, "Bader_charge_e": 0.06}, "top_over_its_two_ends_eV": {"r²SCAN": [1.32, 1.71]}, "top_over_the_lowest_form_eV": {"r²SCAN": 2.06}}], "lowest_route_along_[1-10]": {"hops_in_a_repeat": 5, "repeat_A": {"[1-10]": 2.69, "[33-2]": 0.0}, "highest_hop": 2, "migration_barrier_eV": {"r²SCAN": 1.28, "PBEsol": 1.31, "RPBE": 1.21}}, "lowest_route_along_[33-2]": {"hops_in_a_repeat": 9, "repeat_A": {"[1-10]": 1.34, "[33-2]": 4.46}, "highest_hop": 6, "migration_barrier_eV": {"r²SCAN": 2.06, "PBEsol": 2.19, "RPBE": 1.9}}}, {"defect": "Ag as an interstitial, or on a site beside an interstitial Rh atom", "not_calculated": "The learned potential put this defect's forms, and any routes that it found, over 1 eV above another's."}], "result": {"in the perfect crystal": {"carried_in_r²SCAN_by": "Ag in place of Rh, with one Rh vacancy", "activation_energy_eV": {"r²SCAN": 3.45, "PBEsol": 3.82, "RPBE": 3.2}}, "along [1-10]": {"carried_in_r²SCAN_by": "Ag in place of Rh, with one Rh vacancy", "activation_energy_eV": {"r²SCAN": 2.51, "PBEsol": 2.74, "RPBE": 2.32}}, "along [33-2]": {"carried_in_r²SCAN_by": "Ag in place of Rh, with one Rh vacancy", "activation_energy_eV": {"r²SCAN": 3.29, "PBEsol": 3.62, "RPBE": 3.01}}, "segregation_energy_eV_negative_if_bound": {"r²SCAN": -0.36, "PBEsol": -0.35, "RPBE": -0.34}, "easiest_top_over_the_lowest_state_in_the_perfect_crystal_eV": {"r²SCAN": 2.14, "PBEsol": 2.39, "RPBE": 1.98}, "easiest_direction_less_the_perfect_crystal_eV": {"r²SCAN": -0.95, "PBEsol": -1.09, "RPBE": -0.88}, "agreement": "The methods agree on the sign. In r²SCAN, PBEsol and RPBE the activation energy is lower along the boundary. They span 0.21 eV, or 19% of the largest.", "with_the_segregation_energy_counted": {"about": "That difference plus the segregation energy is the change in the activation energy of the flux of Ag, while it's dilute and in equilibrium with the perfect crystal. A strongly bound one soon fills its sites, and then gains less.", "easiest_direction_less_the_perfect_crystal_eV": {"r²SCAN": -1.31, "PBEsol": -1.43, "RPBE": -1.22}, "agreement": "The methods agree on the sign. In r²SCAN, PBEsol and RPBE that flux has a lower activation energy along the boundary. They span 0.21 eV, or 15% of the largest."}, "log10_rates": {"about": "The common logarithm of (kT/h) exp(−E/kT), per second, with that activation energy as E. The prefactor is assumed, and entropies and correlation are left out, so it may be off by a few powers of ten.", "at_100_C": {"easiest direction": {"r²SCAN": -21.0, "PBEsol": -24.1, "RPBE": -18.4, "spread": 5.7}, "perfect crystal": {"r²SCAN": -33.7, "PBEsol": -38.7, "RPBE": -30.3, "spread": 8.4}}, "at_400_C": {"easiest direction": {"r²SCAN": -5.6, "PBEsol": -7.4, "RPBE": -4.2, "spread": 3.2}, "perfect crystal": {"r²SCAN": -12.7, "PBEsol": -15.5, "RPBE": -10.8, "spread": 4.7}}}}, "structures": {"of": "Ag in place of Rh, with one Rh vacancy, at the boundary, relaxed in r²SCAN", "cell_A": [[9.4061, 4.4566, 0.0], [0.0, 8.9132, 0.0], [0.0, 0.0, 27.7499]], "boundary_at_z_A": 13.87, "symbols": "Rh Rh Rh Rh Rh Rh Rh Rh Rh Rh Rh Rh Rh Rh Rh Rh Rh Rh Rh Rh Rh Rh Rh Rh Rh Rh Rh Rh Rh Rh Rh Rh Rh Rh Rh Rh Rh Rh Rh Rh Rh Rh Rh Rh Rh Rh Rh Rh Rh Rh Rh Rh Rh Rh Rh Rh Rh Rh Rh Rh Rh Rh Rh Rh Rh Rh Rh Rh Rh Rh Rh Rh Rh Rh Rh Rh Rh Rh Rh Rh Rh Rh Rh Rh Rh Rh Rh Rh Rh Rh Rh Rh Rh Rh Rh Rh Rh Rh Rh Rh Rh Rh Rh Rh Rh Rh Rh Rh Rh Rh Rh Rh Rh Rh Rh Rh Rh Rh Rh Rh Rh Rh Rh Rh Rh Rh Rh Rh Rh Rh Rh Rh Rh Rh Rh Rh Rh Rh Rh Rh Rh Rh Rh Rh Rh Rh Rh Rh Rh Rh Rh Rh Rh Rh Rh Rh Rh Rh Rh Rh Rh Rh Rh Rh Rh Rh Ag", "lowest_form_A": [[1.34, 3.24, 0.0], [2.69, 1.21, 1.27], [2.69, 1.21, 26.48], [2.69, 7.7, 0.0], [4.03, 5.67, 1.27], [4.03, 5.67, 26.48], [4.03, 12.15, 0.0], [5.38, 10.12, 1.27], [5.38, 10.12, 26.48], [5.38, 7.7, 0.0], [6.72, 5.67, 1.27], [6.72, 5.67, 26.48], [6.72, 12.15, 0.0], [8.06, 10.12, 1.27], [8.06, 10.12, 26.48], [8.06, 7.7, 0.0], [9.41, 5.67, 1.27], [9.41, 5.67, 26.48], [9.41, 12.15, 0.0], [10.75, 10.12, 1.27], [10.75, 10.12, 26.48], [2.69, 3.65, 2.33], [1.34, 1.63, 3.51], [1.34, 4.05, 4.65], [2.68, 2.03, 5.8], [1.34, 0.01, 6.94], [1.34, 2.44, 8.1], [2.68, 0.42, 9.24], [2.68, 2.84, 10.4], [1.34, 0.83, 11.58], [2.71, 1.15, 13.9], [1.34, 0.85, 16.17], [2.66, 2.84, 17.34], [2.68, 0.41, 18.52], [1.34, 2.44, 19.65], [1.34, 0.0, 20.8], [2.68, 2.02, 21.96], [1.34, 4.05, 23.1], [1.34, 1.63, 24.24], [2.69, 3.65, 25.42], [4.03, 8.11, 2.33], [2.69, 6.09, 3.51], [2.69, 8.51, 4.65], [4.03, 6.48, 5.8], [2.68, 4.46, 6.95], [2.69, 6.89, 8.09], [4.03, 4.87, 9.24], [4.03, 7.29, 10.37], [2.69, 5.28, 11.56], [2.7, 7.72, 12.61], [4.01, 5.66, 13.88], [2.71, 7.71, 15.15], [2.66, 5.24, 16.18], [4.03, 7.28, 17.38], [4.03, 4.86, 18.51], [2.69, 6.89, 19.66], [2.68, 4.46, 20.8], [4.03, 6.48, 21.95], [2.69, 8.51, 23.1], [2.69, 6.08, 24.24], [4.03, 8.1, 25.42], [5.37, 12.56, 2.33], [4.03, 10.54, 3.51], [4.03, 12.97, 4.65], [5.37, 10.94, 5.81], [4.03, 8.92, 6.94], [4.03, 11.35, 8.1], [5.37, 9.32, 9.24], [5.37, 11.75, 10.37], [4.02, 9.74, 11.55], [4.06, 12.16, 12.62], [5.38, 10.13, 13.88], [3.99, 12.16, 15.14], [4.02, 9.74, 16.21], [5.36, 11.75, 17.38], [5.37, 9.31, 18.51], [4.03, 11.35, 19.65], [4.03, 8.91, 20.81], [5.36, 10.94, 21.94], [4.03, 12.97, 23.1], [4.03, 10.54, 24.24], [5.37, 12.56, 25.42], [6.72, 8.11, 2.33], [5.38, 6.09, 3.51], [5.37, 8.51, 4.65], [6.72, 6.49, 5.81], [5.37, 4.46, 6.94], [5.37, 6.89, 8.09], [6.72, 4.86, 9.24], [6.72, 7.29, 10.37], [5.37, 5.27, 11.55], [5.37, 7.71, 12.61], [6.71, 5.67, 13.88], [5.38, 7.71, 15.14], [5.37, 5.27, 16.2], [6.73, 7.29, 17.38], [6.72, 4.85, 18.51], [5.38, 6.89, 19.66], [5.37, 4.46, 20.8], [6.72, 6.48, 21.94], [5.37, 8.51, 23.1], [5.38, 6.08, 24.24], [6.72, 8.11, 25.42], [8.06, 12.56, 2.33], [6.72, 10.54, 3.51], [6.72, 12.97, 4.65], [8.06, 10.94, 5.8], [6.72, 8.92, 6.94], [6.72, 11.35, 8.08], [8.06, 9.32, 9.24], [8.06, 11.75, 10.37], [6.72, 9.73, 11.55], [6.72, 12.17, 12.61], [8.07, 10.12, 13.88], [6.7, 12.16, 15.14], [6.72, 9.72, 16.2], [8.06, 11.74, 17.38], [8.06, 9.32, 18.51], [6.72, 11.34, 19.66], [6.72, 8.91, 20.8], [8.06, 10.94, 21.95], [6.72, 12.97, 23.1], [6.72, 10.54, 24.24], [8.06, 12.56, 25.42], [9.4, 8.11, 2.33], [8.06, 6.09, 3.51], [8.06, 8.51, 4.65], [9.41, 6.49, 5.8], [8.06, 4.46, 6.94], [8.06, 6.89, 8.1], [9.41, 4.87, 9.24], [9.41, 7.3, 10.39], [8.07, 5.28, 11.55], [8.03, 7.7, 12.62], [9.37, 5.61, 13.9], [8.1, 7.7, 15.14], [8.07, 5.29, 16.21], [9.43, 7.3, 17.34], [9.41, 4.87, 18.52], [8.07, 6.89, 19.65], [8.06, 4.46, 20.81], [9.41, 6.48, 21.95], [8.06, 8.51, 23.1], [8.06, 6.08, 24.24], [9.4, 8.11, 25.42], [10.75, 12.56, 2.33], [9.4, 10.54, 3.51], [9.4, 12.97, 4.65], [10.75, 10.94, 5.8], [9.41, 8.92, 6.95], [9.41, 11.35, 8.09], [10.75, 9.33, 9.26], [10.75, 11.76, 10.38], [9.4, 9.74, 11.56], [9.38, 12.17, 12.61], [10.75, 10.28, 13.91], [9.38, 12.17, 15.15], [9.43, 9.7, 16.18], [10.75, 11.75, 17.37], [10.75, 9.33, 18.49], [9.4, 11.34, 19.66], [9.41, 8.91, 20.8], [10.75, 10.94, 21.95], [9.4, 12.96, 23.1], [9.4, 10.54, 24.24], [10.75, 12.56, 25.42], [1.34, 3.31, 13.04]], "top_of_the_easiest_route_A": [[1.34, 3.24, 0.0], [2.69, 1.21, 1.27], [2.69, 1.21, 26.48], [2.69, 7.7, 0.0], [4.03, 5.67, 1.27], [4.03, 5.67, 26.48], [4.03, 12.15, 0.0], [5.38, 10.12, 1.27], [5.38, 10.12, 26.48], [5.38, 7.7, 0.0], [6.72, 5.67, 1.27], [6.72, 5.67, 26.48], [6.72, 12.15, 0.0], [8.06, 10.12, 1.27], [8.06, 10.12, 26.48], [8.06, 7.7, 0.0], [9.41, 5.67, 1.27], [9.41, 5.67, 26.48], [9.41, 12.15, 0.0], [10.75, 10.12, 1.27], [10.75, 10.12, 26.48], [2.68, 3.65, 2.33], [1.34, 1.62, 3.51], [1.33, 4.04, 4.65], [2.67, 2.01, 5.8], [1.33, -0.02, 6.94], [1.33, 2.41, 8.11], [2.67, 0.38, 9.23], [2.68, 2.8, 10.37], [1.33, 0.74, 11.53], [2.73, 1.07, 13.83], [1.38, 0.93, 16.14], [2.72, 2.88, 17.42], [2.7, 0.45, 18.52], [1.36, 2.46, 19.66], [1.36, 0.03, 20.81], [2.7, 2.04, 21.96], [1.35, 4.07, 23.1], [1.35, 1.64, 24.24], [2.69, 3.65, 25.42], [4.03, 8.1, 2.33], [2.68, 6.08, 3.51], [2.68, 8.5, 4.65], [4.02, 6.47, 5.79], [2.67, 4.44, 6.95], [2.67, 6.86, 8.09], [4.01, 4.84, 9.24], [4.01, 7.25, 10.37], [2.69, 5.24, 11.55], [2.67, 7.64, 12.61], [4.01, 5.62, 13.91], [2.72, 7.73, 15.15], [2.72, 5.38, 16.3], [4.06, 7.35, 17.39], [4.07, 4.91, 18.52], [2.7, 6.92, 19.67], [2.7, 4.48, 20.81], [4.04, 6.5, 21.96], [2.69, 8.52, 23.1], [2.69, 6.09, 24.24], [4.03, 8.11, 25.42], [5.37, 12.56, 2.33], [4.03, 10.53, 3.51], [4.02, 12.95, 4.65], [5.36, 10.93, 5.8], [4.02, 8.9, 6.94], [4.02, 11.33, 8.1], [5.35, 9.29, 9.24], [5.34, 11.73, 10.4], [4.01, 9.7, 11.56], [4.02, 12.11, 12.78], [5.39, 10.12, 13.89], [2.42, 12.25, 14.96], [4.04, 9.81, 16.18], [5.37, 11.78, 17.36], [5.39, 9.36, 18.52], [4.05, 11.38, 19.67], [4.04, 8.94, 20.81], [5.38, 10.96, 21.96], [4.04, 12.98, 23.1], [4.04, 10.55, 24.24], [5.38, 12.57, 25.42], [6.71, 8.1, 2.33], [5.37, 6.08, 3.51], [5.36, 8.5, 4.65], [6.71, 6.47, 5.8], [5.36, 4.44, 6.94], [5.35, 6.87, 8.08], [6.69, 4.83, 9.24], [6.68, 7.26, 10.37], [5.34, 5.23, 11.58], [5.34, 7.67, 12.62], [6.7, 5.64, 13.9], [5.39, 7.72, 15.14], [5.38, 5.27, 16.2], [6.74, 7.31, 17.38], [6.75, 4.88, 18.51], [5.4, 6.92, 19.67], [5.39, 4.48, 20.81], [6.74, 6.5, 21.95], [5.38, 8.52, 23.1], [5.38, 6.09, 24.24], [6.72, 8.11, 25.42], [8.06, 12.56, 2.33], [6.71, 10.53, 3.51], [6.71, 12.95, 4.65], [8.05, 10.92, 5.8], [6.7, 8.9, 6.94], [6.7, 11.32, 8.09], [8.04, 9.3, 9.24], [8.03, 11.73, 10.38], [6.69, 9.7, 11.55], [6.69, 12.13, 12.63], [8.07, 10.1, 13.89], [6.7, 12.17, 15.15], [6.72, 9.75, 16.2], [8.08, 11.76, 17.38], [8.07, 9.33, 18.51], [6.73, 11.37, 19.66], [6.73, 8.94, 20.81], [8.07, 10.96, 21.95], [6.73, 12.98, 23.1], [6.72, 10.55, 24.24], [8.06, 12.57, 25.42], [9.4, 8.1, 2.33], [8.06, 6.08, 3.51], [8.05, 8.5, 4.65], [9.4, 6.47, 5.8], [8.05, 4.44, 6.94], [8.04, 6.86, 8.08], [9.38, 4.84, 9.23], [9.36, 7.26, 10.35], [8.05, 5.25, 11.56], [7.97, 7.68, 12.62], [9.37, 5.61, 13.88], [8.1, 7.71, 15.14], [8.09, 5.29, 16.2], [9.45, 7.32, 17.35], [9.43, 4.89, 18.5], [8.08, 6.92, 19.66], [8.08, 4.48, 20.81], [9.42, 6.5, 21.95], [8.07, 8.52, 23.1], [8.07, 6.1, 24.24], [9.41, 8.11, 25.42], [10.74, 12.56, 2.33], [9.4, 10.53, 3.51], [9.4, 12.95, 4.65], [10.74, 10.92, 5.8], [9.39, 8.9, 6.95], [9.38, 11.32, 8.09], [10.73, 9.29, 9.26], [10.73, 11.71, 10.37], [9.35, 9.74, 11.54], [9.38, 12.13, 12.62], [10.76, 10.15, 13.94], [9.41, 12.18, 15.15], [9.44, 9.71, 16.19], [10.77, 11.8, 17.38], [10.75, 9.36, 18.52], [9.42, 11.37, 19.66], [9.42, 8.94, 20.81], [10.76, 10.96, 21.96], [9.41, 12.98, 23.1], [9.41, 10.55, 24.24], [10.75, 12.57, 25.42], [1.24, 3.22, 12.69]]}, "run_times": ["search for forms and paths on the learned potential PET-MAD, 12 runs (107 to 168 atoms): 3 to 3,714 s each on 8 vCPUs (AMD EPYC, Intel Xeon).", "search for forms and paths on the learned potential PET-MAD, 2 runs (167 to 169 atoms): 704 to 10,202 s each on 16 vCPUs (AMD EPYC, Intel Xeon).", "force constants on the learned potential PET-MAD, from which DFT's optimiser starts, 12 runs (167 to 168 atoms): 48 to 175 s each on 8 vCPUs (AMD EPYC, Intel Xeon).", "r²SCAN relaxations of forms, paths and saddles in the DFT code, 13 runs (167 to 168 atoms): 13 to 99 s each on one H100.", "r²SCAN single point, with a search for lower electronic states, in the DFT code, 18 runs (107 to 168 atoms): 34 to 88 s each on one H100.", "PBEsol stresses of the perfect crystal, for its lattice, in the DFT code (1 atoms): 6 s on 16 vCPUs (AMD EPYC).", "PBEsol single point, with a search for lower electronic states, in the DFT code, 5 runs (167 to 168 atoms): 31 to 41 s each on one H100.", "RPBE stresses of the perfect crystal, for its lattice, in the DFT code (1 atoms): 5 s on 16 vCPUs (AMD EPYC).", "RPBE single point, with a search for lower electronic states, in the DFT code, 4 runs (167 to 168 atoms): 33 to 45 s each on one H100.", "r²SCAN single point, with a search for lower electronic states, in the DFT code, 2 runs (108 to 168 atoms): 39 to 84 s each on one H200.", "RPBE single point, with a search for lower electronic states, in the DFT code (168 atoms): 39 s on one H200.", "r²SCAN relaxations of forms, paths and saddles in the DFT code, 6 runs (107 to 108 atoms): 252 to 604 s each on 8 vCPUs (AMD EPYC 9755, Intel Xeon 6975P-C).", "PBEsol single point, with a search for lower electronic states, in the DFT code, 4 runs (107 to 108 atoms): 139 to 409 s each on 8 vCPUs (AMD EPYC, AMD EPYC 9755).", "RPBE single point, with a search for lower electronic states, in the DFT code, 4 runs (107 to 108 atoms): 259 to 408 s each on 8 vCPUs (AMD EPYC, AMD EPYC 9755, Intel Xeon 6975P-C)."]}